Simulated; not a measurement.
{"formula": "Sr4Al3Sn", "space_group": "Pmm2", "property": "Bader charges", "method": {"name": "r²SCAN, with Bader's analysis of the density", "program": "our DFT code", "known_error": "In our tests on over 100 crystals, our DFT code's and VASP's mean charges of an element differed by 0.01 e in the median, and by about 0.3 e at most, in perchlorates, where our DFT code's match a calculation with all the electrons."}, "notes": ["Sites are numbered by element in the order of the structure's list, and are given only where an element's atoms differ by 0.05 e or more.", "A Bader charge is not an oxidation state: in a salt it's usually smaller, and in an alloy it also counts how the atoms share the space.", "Our own script averages the atoms' charges, and gives any maximum of the density on a bond between two like atoms of a non-metal or metalloid to those atoms.", "Electrons between the atoms, as in an electride, count as an atom's unless the density has a maximum there.", "The values leave out spin–orbit coupling."], "caution": "The crystal's structure or ground state is in some doubt; see the notes after the results.", "structure": {"cell": {"a": 4.546, "b": 4.945, "c": 12.115}, "sites": [["Sr", "1a", 0, 0, 0], ["Sr", "1b", 0, 0.5, 0.5014], ["Sr", "1c", 0.5, 0, 0.2842], ["Sr", "1d", 0.5, 0.5, 0.7815], ["Al", "1a", 0, 0, 0.6979], ["Al", "1b", 0, 0.5, 0.2091], ["Al", "1c", 0.5, 0, 0.5862], ["Sn", "1d", 0.5, 0.5, 0.072]], "relaxed_in": "r²SCAN", "starting_structure": "a guess, made by putting other elements into a known structure and scaling its cell"}, "values": {"mean_charges_e": {"Sr": 1.31, "Al": -1.07, "Sn": -2.03}, "charges_of_unlike_sites_e": {"Al1": -1.27, "Al2": -0.65, "Al3": -1.28}, "mean_basin_volumes_Å3": {"Sr": 23.8, "Al": 41.7, "Sn": 51.9}}, "ground_state": {"method": "r²SCAN", "program": "our DFT code", "energy_above_hull_meV_per_atom": 80, "magnetic_order": "ferromagnetic", "kind_of_order_is_decided_in_this_method": false}, "notes_on_the_results": {"notes": ["The remaining notes are on the crystal's structure and ground state.", "The magnetic order is undecided, since no order with opposed spins was tried. DFT often gives a metal weak moments that the real one lacks, so this one's may not be real."]}, "run_times": {"this_property": ["Our DFT code, r²SCAN single point with Bader charges (8 atoms, 336 k-points, spin-polarised): 56 s on 16 vCPUs (AMD EPYC)."]}}